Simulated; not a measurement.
{"formula": "NiSc3I3", "space_group": "P2_1/m", "property": "magnetic ground state among collinear orders", "method": {"name": "r²SCAN+rVV10", "program": "dft", "known_error": "On oxides and halides that come out as metals without a U in our tests, it told rightly whether a magnet has a net moment or is an antiferromagnet in 25 of 44, and gave moments to 32 of 38 that have no magnetic order. Its competing phases and elements may have used any of our builds. Put on one zero, their energies agreed within 0.13 meV per atom in nine of ten, but about one magnetic run in fifty ended in another state."}, "notes": ["The values leave out spin–orbit coupling."], "caution": "Some of these results are doubtful; see the notes after them.", "values": {"magnetic_order": "none", "kind_of_order_is_decided_in_this_method": true, "net_moment_μB_per_formula_unit": 0.0}, "structure": {"cell": {"a": 8.558, "b": 3.938, "c": 11.515, "beta": 86.61}, "sites": [["Ni", "2e", 0.0473, 0.25, 0.4171], ["Sc", "2e", 0.0891, 0.25, 0.1992], ["Sc", "2e", 0.1387, 0.25, 0.6262], ["Sc", "2e", 0.761, 0.25, 0.5926], ["I", "2e", 0.1419, 0.25, 0.8864], ["I", "2e", 0.5901, 0.25, 0.3688], ["I", "2e", 0.6583, 0.25, 0.8516]], "relaxed_in": "r²SCAN+rVV10", "starting_structure": "a guess, made by putting other elements into another crystal's structure, and relaxing or resizing it with learned potentials"}, "ground_state": {"method": "r²SCAN+rVV10", "program": "dft", "energy_above_hull_meV_per_atom": 21}, "notes_on_the_results": {"notes": ["The crystal's relaxation moved far from the starting structure.", "The crystal's strongest bonds, judged by their lengths, formed chains before its relaxation, and now form a three-dimensional network.", "No lower state came from starting with parallel or opposed spins."]}}